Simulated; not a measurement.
{"formula": "BaThF6", "space_group": "P-1", "property": "Bader charges", "method": {"name": "r²SCAN, with Bader's analysis of the density", "program": "our DFT code", "known_error": "In our tests on over 100 crystals, our DFT code's and VASP's mean charges of an element differed by 0.01 e in the median, and by about 0.3 e at most, in perchlorates, where our DFT code's match a calculation with all the electrons."}, "notes": ["A Bader charge is not an oxidation state: in a salt it's usually smaller, and in an alloy it also counts how the atoms share the space.", "Our own script averages the atoms' charges, and gives any maximum of the density on a bond between two like atoms of a non-metal or metalloid to those atoms.", "The values leave out spin–orbit coupling.", "The remaining notes are on the crystal's structure and ground state.", "The gap of a halide in r²SCAN is typically 25 to 35% too narrow, by our tests.", "With spin–orbit coupling a gap in r²SCAN is usually too narrow, so it needn't be nearer the real one than the gap without."], "values": {"mean_charges_e": {"Ba": 1.76, "Th": 3.04, "F": -0.8}, "mean_basin_volumes_Å3": {"Ba": 24.0, "Th": 16.5, "F": 14.9}}, "structure": {"cell": {"a": 7.614, "b": 8.695, "c": 8.922, "alpha": 100.33, "beta": 96.49, "gamma": 113.92}, "sites": [["Ba", "2i", 0.2053, 0.2389, 0.4527], ["Ba", "2i", 0.2167, 0.6981, 0.2404], ["Th", "2i", 0.2519, 0.2207, 0.9206], ["Th", "2i", 0.3174, 0.728, 0.7255], ["F", "1a", 0, 0, 0], ["F", "1e", 0.5, 0.5, 0], ["F", "2i", 0.0047, 0.0922, 0.7012], ["F", "2i", 0.0194, 0.3997, 0.3084], ["F", "2i", 0.0715, 0.3622, 0.9966], ["F", "2i", 0.1737, 0.8003, 0.524], ["F", "2i", 0.211, 0.4359, 0.7359], ["F", "2i", 0.2494, 0.9485, 0.8461], ["F", "2i", 0.3627, 0.2858, 0.1946], ["F", "2i", 0.3853, 0.5989, 0.5051], ["F", "2i", 0.409, 0.2335, 0.7142], ["F", "2i", 0.4162, 0.7703, 0.9956], ["F", "2i", 0.4197, 0.0477, 0.3134]], "relaxed_in": "r²SCAN", "starting_structure": "a guess, made by putting other elements into another crystal's structure, and relaxing or resizing it with learned potentials"}, "ground_state": {"method": "r²SCAN", "program": "our DFT code", "energy_above_hull_meV_per_atom": 0, "magnetic_order": "none"}, "run_times": {"this_property": ["Our DFT code, r²SCAN single point with Bader charges (32 atoms, 96 k-points): 41 s on 16 vCPUs (Intel Xeon)."]}}